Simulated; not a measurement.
{"formula": "Sc4Rh3Pd", "space_group": "P4/mmm", "property": "Bader charges", "method": {"name": "r²SCAN, with Bader's analysis of the density", "program": "our DFT code", "known_error": "In our tests on over 100 crystals, our DFT code's and VASP's mean charges of an element differed by 0.01 e in the median, and by about 0.3 e at most, in perchlorates, where our DFT code's match a calculation with all the electrons."}, "notes": ["A Bader charge is not an oxidation state: in a salt it's usually smaller, and in an alloy it also counts how the atoms share the space.", "Our own script averages the atoms' charges, and gives any maximum of the density on a bond between two like atoms of a non-metal or metalloid to those atoms.", "Electrons between the atoms, as in an electride, count as an atom's unless the density has a maximum there."], "structure": {"cell": {"a": 3.204, "c": 13.147}, "sites": [["Sc", "2g", 0, 0, 0.1232], ["Sc", "2g", 0, 0, 0.3696], ["Rh", "1c", 0.5, 0.5, 0], ["Rh", "2h", 0.5, 0.5, 0.2483], ["Pd", "1d", 0.5, 0.5, 0.5]], "relaxed_in": "r²SCAN", "starting_structure": "a guess, made by putting other elements into another crystal's structure, and relaxing or resizing it with learned potentials"}, "values": {"mean_charges_e": {"Sc": 1.58, "Rh": -1.62, "Pd": -1.47}, "mean_basin_volumes_Å3": {"Sc": 10.3, "Rh": 23.4, "Pd": 23.7}}, "ground_state": {"method": "r²SCAN", "program": "our DFT code", "energy_above_hull_meV_per_atom": 6, "magnetic_order": "none"}, "run_times": {"this_property": ["Our DFT code, r²SCAN single point with Bader charges (8 atoms, 676 k-points): 19 s on 4 vCPUs (AMD EPYC)."]}}